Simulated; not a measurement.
{"formula": "BiCmO3", "space_group": "C2/m", "property": "orbital make-up of the electronic states", "method": {"name": "r²SCAN, with Löwdin's projections of the states", "program": "our DFT code", "known_error": "In our tests on 61 crystals, our DFT code and VASP agreed within 0.05 eV on a centre and 1 point on a share nine times in ten, but another choice of orbitals often changes a share by 10 to 60% of itself, and typically moves a centre by 0.1 eV, or by 0.3 for an early metal's d and 0.7 for a metal's p."}, "notes": ["Our DFT code projects the states on free atoms' orbitals, made orthogonal by Löwdin's method, and our own script averages over energy, so counts and shares are approximate.", "A shell's centre is the mean energy of the middle 80% of its filled states, over all its element's atoms, and its marks are the means around their 10% and 90% points. Its count includes its share of the bonds, so a formally empty shell has one too.", "What a shell has below the lowest energy that is counted, as in the 2s bands of N, O and F, is left out, so its count can be short.", "Energies are from the valence-band top, and states are counted down to −12 eV, or −17 for Bi 6s. A shell may have gaps between its marks, so its centre is a mean and needn't be a level. Weight in a distant band can pull a mark far out, and the centre too.", "In reality the 5f states of Cm are much changed by spin–orbit coupling and by correlation, which are left out, so their figures are only a rough guide.", "The shares of the highest filled and the lowest empty state are means over any states that are degenerate with them. Those within 0.3 eV can differ, since a flatter band nearby can outweigh that state.", "The rest of the states lies in shells that aren't named, such as most elements' outer s, or in no orbital, as between the atoms. Most metals' empty p shells aren't projected on, so their neighbours' counts and shares take in part of that weight.", "The d shell of Cm is wide enough to take in part of the neighbours' states, so its weight in the filled states can be too high.", "These states are calculated without spin–orbit coupling, which would split Bi 6p.", "The remaining notes are on the crystal's structure and ground state.", "Nearly all the compounds of Cm from which the hull is built are copies of like elements' compounds, so a missing competing phase is likelier than usual.", "The gap in r²SCAN is typically 20 to 30% too narrow, by our tests.", "With spin–orbit coupling a gap in r²SCAN is usually too narrow, so it needn't be nearer the real one than the gap without.", "r²SCAN can choose the wrong magnetic order, or give one to a crystal that really has none."], "caution": "The crystal's structure or ground state is in some doubt; see the notes after the results.", "structure": {"cell": {"a": 13.807, "b": 3.776, "c": 6.861, "beta": 118.7}, "sites": [["Bi", "4i", 0.1182, 0, 0.4568], ["Cm", "4i", 0.3668, 0, 0.029], ["O", "4i", 0.0615, 0, 0.7148], ["O", "4i", 0.2403, 0, 0.1724], ["O", "4i", 0.4261, 0, 0.752]], "relaxed_in": "r²SCAN", "starting_structure": "a guess, made by putting other elements into another crystal's structure, with its cell estimated from like compounds, by learned potentials and a fit to DFT's volumes"}, "values": {"filled_shells": {"Bi 6s": {"electrons_per_atom": 1.7, "centre_eV": -8.96, "lower_mark_eV": -10.8, "upper_mark_eV": -1.7}, "Bi 6p": {"electrons_per_atom": 1.4, "centre_eV": -4.2, "lower_mark_eV": -5.4, "upper_mark_eV": -1.8}, "Cm 6d": {"electrons_per_atom": 1.2, "centre_eV": -3.18, "lower_mark_eV": -5.6, "upper_mark_eV": -1.4}, "Cm 5f": {"electrons_per_atom": 7.1, "centre_eV": -0.94, "lower_mark_eV": -2.3, "upper_mark_eV": -0.2}, "O 2p": {"electrons_per_atom": 4.9, "centre_eV": -2.84, "lower_mark_eV": -4.9, "upper_mark_eV": -1.0}}, "shares_within_0.3_eV_of_the_valence_band_top_percent": {"Cm 5f": 60, "O 2p": 34, "Cm 6d": 1, "Bi 6p": 1, "Bi 6s": 1, "the rest": 2}, "shares_within_0.3_eV_of_the_conduction_band_bottom_percent": {"Bi 6p": 59, "O 2p": 7, "Cm 5f": 4, "Cm 6d": 3, "the rest": 27}, "shares_of_the_highest_filled_state_percent": {"Cm 5f": 61, "O 2p": 32, "Bi 6p": 2, "Bi 6s": 1, "Cm 6d": 1, "the rest": 3}, "shares_of_the_lowest_empty_state_percent": {"Bi 6p": 60, "O 2p": 4, "Cm 5f": 3, "Cm 6d": 2, "the rest": 30}}, "ground_state": {"method": "r²SCAN", "program": "our DFT code", "energy_above_hull_meV_per_atom": 0, "magnetic_order": "antiferromagnetic"}, "notes_on_the_results": {"notes": ["The remaining notes are on the crystal's structure and ground state.", "In rougher runs, whose k-points may differ, another magnetic order lies only 0.2 meV per Cm above the one that is given, and has a gap in r²SCAN that is about 0.5 eV narrower."]}, "run_times": {"this_property": ["Our DFT code, r²SCAN single point with density of states (10 atoms, 196 k-points, 2,025-point k-mesh for the density of states, spin-polarised): 4.1 min on 16 vCPUs (Intel Xeon)."]}}